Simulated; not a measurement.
{"formula": "AgMg4(AsO4)3", "space_group": "I-42d", "property": "orbital make-up of the electronic states", "method": {"name": "r²SCAN, with Löwdin's projections of the states", "program": "our DFT code", "known_error": "In our tests on 61 crystals, our DFT code and VASP agreed within 0.05 eV on a centre and 1 point on a share nine times in ten, but another choice of orbitals often changes a share by 10 to 60% of itself, and typically moves a centre by 0.1 eV, or by 0.3 for an early metal's d and 0.7 for a metal's p."}, "notes": ["Our DFT code projects the states on free atoms' orbitals, made orthogonal by Löwdin's method, and our own script averages over energy, so counts and shares are approximate.", "A shell's centre is the mean energy of the middle 80% of its filled states, over all its element's atoms, and its marks are the means around their 10% and 90% points. Its count includes its share of the bonds, so a formally empty shell has one too.", "What a shell has below the lowest energy that is counted, as in the 2s bands of N, O and F, is left out, so its count can be short.", "Energies are from the valence-band top, and states are counted down to −12 eV, or −17 for As 4s. A shell may have gaps between its marks, so its centre is a mean and needn't be a level. Weight in a distant band can pull a mark far out, and the centre too.", "The shares of the highest filled and the lowest empty state are means over any states that are degenerate with them. Those within 0.3 eV can differ, since a flatter band nearby can outweigh that state.", "The remaining notes are on the crystal's structure and ground state.", "r²SCAN puts Cu's and Ag's filled d levels too high, so such a compound's gap is typically 0.8 to 1.5 eV too narrow, and can close."], "caution": "Some of these results are doubtful; see the notes after them.", "values": {"filled_shells": {"Ag 4d": {"electrons_per_atom": 9.9, "centre_eV": -1.16, "lower_mark_eV": -3.3, "upper_mark_eV": -0.1}, "As 4s": {"electrons_per_atom": 0.5, "centre_eV": -9.52, "lower_mark_eV": -9.9, "upper_mark_eV": -9.1}, "As 4p": {"electrons_per_atom": 1.2, "centre_eV": -5.89, "lower_mark_eV": -6.7, "upper_mark_eV": -4.2}, "O 2p": {"electrons_per_atom": 5.1, "centre_eV": -3.58, "lower_mark_eV": -6.8, "upper_mark_eV": -1.6}}, "shares_within_0.3_eV_of_the_valence_band_top_percent": {"Ag 4d": 62, "O 2p": 36, "As 4p": 1, "the rest": 2}, "shares_within_0.3_eV_of_the_conduction_band_bottom_percent": {"As 4s": 18, "O 2p": 16, "As 4p": 1, "the rest": 65}, "shares_of_the_highest_filled_state_percent": {"Ag 4d": 58, "O 2p": 39, "As 4p": 1, "the rest": 2}, "shares_of_the_lowest_empty_state_percent": {"As 4s": 17, "O 2p": 13, "As 4p": 1, "the rest": 69}}, "structure": {"cell": {"a": 6.813, "c": 19.459}, "sites": [["Ag", "4a", 0, 0, 0], ["Mg", "8c", 0, 0, 0.2704], ["Mg", "8d", 0.2583, 0.25, 0.125], ["As", "4b", 0, 0, 0.5], ["As", "8d", 0.841, 0.25, 0.125], ["O", "16e", 0.0055, 0.1977, 0.1887], ["O", "16e", 0.0479, 0.2162, 0.3503], ["O", "16e", 0.0617, 0.2064, 0.5432]], "relaxed_in": "r²SCAN", "starting_structure": "a guess, made by putting other elements into another crystal's structure, and relaxing or resizing it with learned potentials"}, "ground_state": {"method": "r²SCAN", "program": "our DFT code", "energy_above_hull_meV_per_atom": 0, "magnetic_order": "none"}, "notes_on_the_results": {"notes": ["The rest of the states lies in shells that aren't named, such as most elements' outer s, or in no orbital, as between the atoms. At the conduction-band bottom it is so large that the named shells are a poor description. Most metals' empty p shells aren't projected on, so their neighbours' counts and shares take in part of that weight."]}, "run_times": {"this_property": ["Our DFT code, r²SCAN single point with density of states (40 atoms, 4×4×4 k-mesh, 9×9×9 k-mesh for the density of states): 2.7 min on 16 vCPUs (Intel Xeon)."]}}